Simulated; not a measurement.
{"material": "P4₁2₁2 SiO₂(001) on R-3m GaGeTe(0001)", "family": "junctions of semiconductors and insulators", "design": {"substrate": "GaGeTe", "film": "SiO2 P4_12_12", "fit": 1}, "method": "One abrupt interface between two stoichiometric slabs in vacuum, at 0 K, with the film strained to the substrate. Indices are on the axes of each space group's standard setting. Each crystal was relaxed beforehand in r²SCAN+rVV10 in VASP. The learned potential PET-MAD ranked its faces and endings, and with D3 chose the arrangement, and but for magnetic metals and some other magnets set the film's thinning and inner displacements and each slab's far face, which DFT holds as they are. r²SCAN+rVV10 in our DFT code (PAW, 480 eV, dipole correction) relaxed up to 6 Å on each side of the interface, and the same atoms of each slab alone, for up to three pairs of endings. The values are those of the pair with the highest work of separation less the cost of its two cuts, which is the potential's less what the bare slabs gain in DFT. Band edges are those of the unstrained bulk crystals in HSE06, plus any spin–orbit shift from r²SCAN in VASP, lined up by the atoms' potentials in each slab's middle, and followed to the interface along any field there.", "check_against_measurements": {"summary": "The valence offsets were compared with published measurements on 103 pairs, whatever face was measured, and the conduction offsets on 40, many of them derived from measured gaps. They were 0.91 and 0.93 eV off (root mean square). Half of the valence offsets were within 0.38 eV, but 19 missed by over 1 eV, and the worst by 3.9 eV. Sorted afterwards, those with a face that is said to be made neutral by a partly filled plane, or with a warning of a field, did no better than predicting no change, and those with a gap of over 6 eV were about 1.2 eV off. The work and the dipole are unchecked. About a fifth of the library was added after this comparison: most of its magnets, ordered alloys and semimetals, every crystal of over 24 atoms, and those with Pr, Nd or a noble gas.", "properties": {"valence offset": {"bar": "missed, with a mean error in a change of 0.92 eV, against a bar of 0.35 and 1.76 for predicting no change", "least_change_taken_as_resolved": "0.95 eV"}, "conduction offset": {"bar": "missed, with a mean error in a change of 0.70 eV, against a bar of 0.35 and 1.42 for predicting no change", "least_change_taken_as_resolved": "0.95 eV"}}}, "known_limit": "Our DFT code often warns that a k-mesh, which is shifted off Γ, lacks the crystal's symmetry. For 107 bulk crystals with that warning, the HSE06 gaps were within 0.1 eV of VASP's. Its effect on the slabs is untested.", "warnings": ["Spin–orbit coupling may close or invert GaGeTe's gap, which these edges don't allow for, so they may be out by a few tenths of an eV.", "Nothing tests how far the two crystals would react in time, or whether this interface could be grown. Other faces, endings or oxygen contents can give very different values."], "caution": "Some of these results are doubtful; see the notes after them.", "substrate": {"formula": "GaGeTe", "space_group": "R-3m", "lattice_lengths_A": [4.054, 4.054, 35.182], "face": "(0001)", "cells_in_the_ending": 1, "outer_planes_before_relaxing": "Te, Ga at 1.3 Å", "on_the_relaxed_bare_face": "each element's outermost atom lies at a depth of 0.0 Å for Te, 1.3 Å for Ga and 3.7 Å for Ge", "hse06_gap_eV": 0.8, "r2scan_rvv10_gap_without_spin_orbit_coupling_eV": 0.51, "spin_orbit_coupling_included": true, "bare_ionisation_energy_eV": 4.62, "bare_electron_affinity_eV": 3.82}, "film": {"formula": "SiO2", "space_group": "P4_12_12", "lattice_lengths_A": [4.954, 4.954, 6.855], "face": "(001)", "cells_in_the_ending": 1, "outer_planes_before_relaxing": "O, Si at 1.3 Å, O at 1.7 Å, O at 2.5 Å", "on_the_relaxed_bare_face": "each element's outermost atom lies at a depth of 0.0 Å for O and 1.3 Å for Si", "note": "The lattice lengths are the unstrained crystal's, and the bare levels the strained film's.", "hse06_gap_eV": 7.56, "r2scan_rvv10_gap_without_spin_orbit_coupling_eV": 6.27, "spin_orbit_coupling_included": false, "bare_ionisation_energy_eV": 11.75, "bare_electron_affinity_eV": 4.19}, "fit": "3 cells of SiO₂(001) on 5 of GaGeTe(0001), with [110] along [10-10], in 71.2 Å² and 159 atoms; the film is strained by +0.2% and −3.6% in the plane and +0.1% along its normal", "values": {"valence_offset_eV": -4.3, "conduction_offset_eV": 2.45, "work_of_separation_J_per_m2": 0.51, "shortest_distance_across_A": 2.48, "interface_dipole_eV": 2.83, "alignment": "straddling (type I), with the lower conduction edge in GaGeTe and the higher valence edge in GaGeTe"}, "standard_errors": {}, "definitions": {"valence_offset_eV": "The film's valence edge less the substrate's.", "conduction_offset_eV": "The film's conduction edge less the substrate's.", "work_of_separation_J_per_m2": "The energy to part the interface into two relaxed slabs, with the film still strained.", "shortest_distance_across_A": "The shortest distance between an atom of the substrate and one of the film.", "interface_dipole_eV": "How far joining raises the film's levels against the substrate's, from where a common vacuum level puts them."}, "search": ["the learned potential PET-MAD, with D3's dispersion, relaxed 32 placings of 2 pairs of endings, and has a work of separation of 0.48 J/m² for this one", "GaGeTe ends, before relaxing and in one cell of its face, in Te, Ga at 1.3 Å", "SiO₂ ends, before relaxing and in one cell of its face, in O, Si at 1.3 Å, O at 1.7 Å, O at 2.5 Å", "SiO₂ is chiral, and the search may have laid it in either hand"], "other_endings": ["in the same DFT with SiO₂ ending in O, Si at 0.4 Å, O at 0.9 Å, O at 1.7 Å, which ranks 0.30 J/m² behind: valence offset −4.27 eV, conduction offset +2.48 eV, dipole +2.39 eV and work of separation 0.15 J/m², with a bare ionisation energy of 11.29 eV for SiO₂ and Si–Te nearest across (its joined cell's furthest atom, of Si, moved 0.84 Å; less sure, for states deep in a bare slab's gap and a rearranged bare slab)"], "bonding": "shortest distance across 2.48 Å (O–Te, the film's atom first); contacts within 1.17 times their covalent radii and 0.7 Å of both atoms' shortest: Si–Te 2.8 per nm² at 2.69–2.89 Å", "structure": {"cell_A": [[0.0, 7.022, 0.0], [-10.135, -3.511, 0.0], [0.0, 0.0, 53.76]], "symbols": "Te Ga Ge Ge Ga Te Te Ga Ge Ge Ga Te Te Ga Ge Ge Ga Te Te Ga Ge Ge Ga Te Te Ga Ge Ge Ga Te Te Ga Ge Ge Ga Te Te Ga Ge Ge Ga Te Te Ga Ge Ge Ga Te Te Ga Ge Ge Ga Te Te Ga Ge Ge Ga Te O Si O O Si O O Si O O Si O O Si O O Si O O Si O O Si O O Si O O Si O O Si O O Si O O Si O O Si O O Si O O Si O O Si O O Si O O Si O O Si O O Si O O Si O O Si O O Si O O Si O O Si O O Si O O Si O O Si O O Si O O Si O O Si O O Si O", "substrate_atoms": 60, "positions_from_the_learned_potential_A": [[-8.1, 0.0, 6.66], [-6.07, 1.17, 7.91], [-6.08, 1.17, 10.34], [-8.11, 2.34, 11.15], [-8.11, 2.34, 13.57], [-6.08, 3.51, 14.83], [-8.11, 2.34, 18.4], [-10.13, 3.51, 19.66], [-6.08, 3.51, 22.08], [-6.06, 1.15, 22.89], [-6.11, 1.26, 25.32], [-8.1, 2.35, 26.51], [-4.05, 0.0, 6.66], [-2.02, 1.17, 7.91], [-2.03, 1.17, 10.34], [-4.05, 2.34, 11.15], [-4.05, 2.34, 13.57], [-2.03, 3.51, 14.83], [-4.05, 2.34, 18.4], [-6.08, 3.51, 19.66], [-2.03, 3.51, 22.08], [-2.03, 1.18, 22.89], [-2.0, 1.15, 25.32], [-4.01, 2.33, 26.6], [-6.07, 3.51, 6.66], [-4.05, 4.68, 7.91], [-4.05, 4.68, 10.34], [-6.08, -1.17, 11.15], [-6.08, -1.17, 13.57], [-4.05, -0.0, 14.83], [-6.08, -1.17, 18.4], [-8.11, 0.0, 19.66], [-4.05, -0.0, 22.08], [-4.09, 4.68, 22.93], [-3.94, 4.69, 25.39], [-6.22, -1.15, 26.65], [-10.13, 3.51, 6.66], [-8.1, -2.34, 7.91], [-8.11, -2.34, 10.34], [-10.13, -1.17, 11.15], [-0.0, 2.34, 13.57], [-8.11, -0.0, 14.83], [-10.13, -1.17, 18.4], [-2.03, 3.51, 19.66], [-8.11, -0.0, 22.08], [-8.1, -2.34, 22.88], [-8.23, -2.36, 25.29], [-0.02, 2.39, 26.5], [-2.02, 3.51, 6.66], [-10.13, 1.17, 7.91], [-10.13, 1.17, 10.34], [-2.03, 5.85, 11.15], [-2.03, 5.85, 13.57], [-0.0, 7.02, 14.83], [-2.03, 5.85, 18.4], [-4.05, -0.0, 19.66], [-0.0, 7.02, 22.08], [-0.01, 4.7, 22.9], [-0.04, 4.71, 25.33], [-2.03, 5.92, 26.62], [-7.78, 4.09, 47.1], [-7.25, 3.07, 46.13], [-4.38, 5.08, 45.82], [-6.16, 3.35, 44.97], [-5.26, 4.62, 44.54], [-6.15, -1.13, 44.11], [-4.38, 4.21, 43.25], [-6.52, -0.23, 42.82], [-8.66, -2.8, 42.4], [-6.87, -1.14, 41.54], [-7.77, -2.4, 41.11], [-6.84, 3.37, 40.68], [-8.65, -2.01, 39.82], [-6.5, 2.46, 39.4], [-4.36, 5.04, 38.97], [-6.14, 3.37, 38.11], [-5.24, 4.63, 37.68], [-6.16, -1.14, 37.25], [-4.36, 4.23, 36.39], [-6.51, -0.23, 35.96], [-8.65, -2.81, 35.54], [-6.87, -1.14, 34.68], [-7.77, -2.4, 34.25], [-6.91, 3.36, 33.69], [-8.68, -1.98, 32.95], [-6.47, 2.43, 32.45], [-4.39, 5.11, 32.09], [-6.03, 3.32, 31.17], [-5.14, 4.6, 30.77], [-6.06, -1.25, 30.15], [-4.12, 4.28, 29.55], [-7.3, -1.12, 29.14], [-8.26, -2.38, 29.24], [-4.4, 0.58, 47.1], [-3.87, -0.44, 46.13], [-1.0, 1.57, 45.82], [-2.78, -0.16, 44.97], [-1.88, 1.11, 44.54], [-2.77, 2.38, 44.11], [-1.0, 0.7, 43.25], [-3.14, 3.28, 42.82], [-5.28, 0.71, 42.4], [-3.49, 2.37, 41.54], [-4.39, 1.11, 41.11], [-3.47, -0.14, 40.68], [-5.27, 1.5, 39.82], [-3.12, -1.05, 39.4], [-0.98, 1.53, 38.97], [-2.76, -0.14, 38.11], [-1.86, 1.12, 37.68], [-2.78, 2.37, 37.25], [-0.98, 0.72, 36.39], [-3.13, 3.28, 35.96], [-5.27, 0.7, 35.54], [-3.49, 2.37, 34.68], [-4.39, 1.11, 34.25], [-3.45, -0.14, 33.82], [-5.25, 1.5, 32.94], [-3.1, -1.06, 32.55], [-1.16, 1.7, 32.36], [-2.6, -0.22, 31.27], [-1.81, 1.15, 30.99], [-2.93, 2.17, 30.39], [-0.65, 1.01, 29.92], [-2.85, 3.33, 29.29], [-1.58, 3.79, 28.59], [-1.03, 4.09, 47.1], [-0.5, 3.07, 46.13], [-7.76, 1.57, 45.82], [-9.54, -0.16, 44.97], [-8.63, 1.11, 44.54], [-9.53, 2.38, 44.11], [-7.76, 0.7, 43.25], [-9.9, 3.28, 42.82], [-1.9, 4.22, 42.4], [-0.11, 5.88, 41.54], [-1.02, 4.62, 41.11], [-0.09, 3.37, 40.68], [-1.9, 5.02, 39.82], [-9.88, -1.05, 39.4], [-7.74, 1.53, 38.97], [-9.52, -0.14, 38.11], [-8.61, 1.12, 37.68], [-9.54, 2.37, 37.25], [-7.74, 0.72, 36.39], [-9.89, 3.28, 35.96], [-1.89, 4.21, 35.54], [-0.11, 5.88, 34.68], [-1.02, 4.62, 34.25], [-10.13, -0.08, 33.92], [-1.93, 4.93, 32.96], [-9.91, -0.99, 32.62], [-7.6, 1.41, 31.9], [-9.64, -0.06, 31.33], [-8.64, 1.05, 30.72], [-9.31, 2.41, 30.23], [-7.95, 0.33, 29.4], [-9.61, 3.66, 29.23], [-10.01, 3.28, 27.77]], "relaxed_positions_A": [[-8.1, 0.0, 6.66], [-6.07, 1.17, 7.91], [-6.08, 1.17, 10.34], [-8.11, 2.34, 11.15], [-8.11, 2.34, 13.57], [-6.08, 3.51, 14.83], [-8.11, 2.34, 18.4], [-10.13, 3.51, 19.66], [-6.08, 3.51, 22.08], [-6.05, 1.15, 22.86], [-6.13, 1.24, 25.3], [-8.08, 2.35, 26.52], [-4.05, 0.0, 6.66], [-2.02, 1.17, 7.91], [-2.03, 1.17, 10.34], [-4.05, 2.34, 11.15], [-4.05, 2.34, 13.57], [-2.03, 3.51, 14.83], [-4.05, 2.34, 18.4], [-6.08, 3.51, 19.66], [-2.03, 3.51, 22.08], [-2.03, 1.18, 22.89], [-1.97, 1.13, 25.32], [-4.0, 2.35, 26.61], [-6.07, 3.51, 6.66], [-4.05, 4.68, 7.91], [-4.05, 4.68, 10.34], [-6.08, -1.17, 11.15], [-6.08, -1.17, 13.57], [-4.05, 0.0, 14.83], [-6.08, -1.17, 18.4], [-8.11, 0.0, 19.66], [-4.05, 0.0, 22.08], [-4.08, 4.68, 22.9], [-3.89, 4.71, 25.36], [-6.22, -1.15, 26.67], [-10.13, 3.51, 6.66], [-8.1, -2.34, 7.91], [-8.11, -2.34, 10.34], [-10.13, -1.17, 11.15], [0.0, 2.34, 13.57], [-8.11, 0.0, 14.83], [-10.13, -1.17, 18.4], [-2.03, 3.51, 19.66], [-8.11, 0.0, 22.08], [-8.09, -2.34, 22.87], [-8.22, -2.36, 25.28], [-0.0, 2.39, 26.53], [-2.02, 3.51, 6.66], [-10.13, 1.17, 7.91], [-10.13, 1.17, 10.34], [-2.03, 5.85, 11.15], [-2.03, 5.85, 13.57], [0.0, 7.02, 14.83], [-2.03, 5.85, 18.4], [-4.05, 0.0, 19.66], [0.0, 7.02, 22.08], [-0.0, 4.69, 22.9], [-0.03, 4.7, 25.32], [-2.0, 5.92, 26.67], [-7.81, 4.08, 47.05], [-7.28, 3.06, 46.08], [-4.41, 5.07, 45.77], [-6.19, 3.34, 44.92], [-5.28, 4.61, 44.49], [-6.18, -1.14, 44.06], [-4.41, 4.2, 43.2], [-6.54, -0.24, 42.77], [-8.68, -2.81, 42.35], [-6.9, -1.15, 41.49], [-7.8, -2.41, 41.06], [-6.87, 3.36, 40.63], [-8.68, -2.02, 39.77], [-6.52, 2.45, 39.34], [-4.39, 5.03, 38.92], [-6.16, 3.36, 38.06], [-5.26, 4.62, 37.63], [-6.19, -1.15, 37.2], [-4.38, 4.22, 36.33], [-6.54, -0.24, 35.91], [-8.67, -2.82, 35.49], [-6.9, -1.15, 34.63], [-7.8, -2.41, 34.2], [-6.92, 3.35, 33.66], [-8.74, -2.01, 32.92], [-6.5, 2.42, 32.4], [-4.4, 5.07, 32.04], [-6.06, 3.3, 31.13], [-5.17, 4.58, 30.72], [-6.09, -1.24, 30.16], [-4.18, 4.25, 29.48], [-7.31, -1.11, 29.12], [-8.27, -2.37, 29.27], [-4.43, 0.57, 47.05], [-3.9, -0.45, 46.08], [-1.03, 1.56, 45.77], [-2.81, -0.17, 44.92], [-1.9, 1.1, 44.49], [-2.8, 2.37, 44.06], [-1.03, 0.69, 43.2], [-3.16, 3.27, 42.77], [-5.3, 0.7, 42.35], [-3.52, 2.36, 41.49], [-4.42, 1.1, 41.06], [-3.49, -0.15, 40.63], [-5.3, 1.49, 39.77], [-3.15, -1.06, 39.34], [-1.01, 1.52, 38.92], [-2.79, -0.15, 38.06], [-1.88, 1.11, 37.63], [-2.81, 2.36, 37.2], [-1.01, 0.71, 36.33], [-3.16, 3.27, 35.91], [-5.3, 0.69, 35.49], [-3.52, 2.36, 34.63], [-4.42, 1.1, 34.2], [-3.48, -0.16, 33.78], [-5.28, 1.49, 32.9], [-3.12, -1.07, 32.5], [-1.23, 1.73, 32.32], [-2.64, -0.21, 31.24], [-1.86, 1.17, 30.94], [-2.99, 2.15, 30.3], [-0.66, 1.02, 29.91], [-2.95, 3.27, 29.13], [-1.64, 3.77, 28.52], [-1.05, 4.08, 47.05], [-0.52, 3.06, 46.08], [-7.79, 1.56, 45.77], [-9.57, -0.17, 44.92], [-8.66, 1.1, 44.49], [-9.56, 2.37, 44.06], [-7.79, 0.69, 43.2], [-9.92, 3.27, 42.77], [-1.92, 4.21, 42.35], [-0.14, 5.87, 41.49], [-1.04, 4.61, 41.06], [-0.11, 3.36, 40.63], [-1.92, 5.0, 39.77], [-9.9, -1.06, 39.34], [-7.76, 1.52, 38.92], [-9.54, -0.15, 38.06], [-8.64, 1.11, 37.63], [-9.57, 2.36, 37.2], [-7.76, 0.71, 36.33], [-9.91, 3.27, 35.91], [-1.92, 4.2, 35.49], [-0.14, 5.87, 34.63], [-1.04, 4.61, 34.2], [-10.15, -0.1, 33.89], [-1.95, 4.92, 32.91], [-9.96, -1.0, 32.58], [-7.65, 1.41, 31.9], [-9.67, -0.06, 31.29], [-8.67, 1.05, 30.69], [-9.34, 2.42, 30.23], [-7.95, 0.34, 29.39], [-9.62, 3.68, 29.23], [-10.01, 3.3, 27.77]], "largest_force_eV_per_A": 0.052}, "notes_on_the_results": {"warnings": ["Alone, the slab of SiO₂ has states deep in its gap, as a face that isn't fully reconstructed does. Its bare levels, the dipole and the work may therefore be far from a real surface's, and so may the line-up where the crystals hardly bond.", "The joined cell has rearranged, moving an atom of O in SiO₂ by 2.5 Å, and another search could end elsewhere.", "Alone, the slab of SiO₂ has rearranged, moving an atom of O by 2.5 Å, much as in the joined cell. Its bare levels are that slab's, and the work is measured against it."]}, "run_times": ["structure search with the learned potential PET-MAD and D3 (159 atoms): 482 s on 16 vCPUs (AMD EPYC).", "r²SCAN+rVV10 potentials and edges of a bulk crystal in our DFT code, 2 runs (6 to 12 atoms): 4 to 5 s each on 16 vCPUs (AMD EPYC).", "HSE06 band edges of a bulk crystal in our DFT code, 2 runs (6 to 12 atoms): 8 to 15 s each on 16 vCPUs (AMD EPYC).", "r²SCAN+rVV10 relaxation of a slab in our DFT code, 5 runs (60 to 159 atoms): 108 to 772 s each on 16 vCPUs (AMD EPYC).", "r²SCAN+rVV10 single point of a slab in our DFT code, 5 runs (60 to 159 atoms): 30 to 175 s each on 16 vCPUs (AMD EPYC)."]}